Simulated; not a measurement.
{"series": "Adsorption of TaCl5 on β-Si₃N₄(0001)", "what_changes": "how the surface is ended", "about": "These values are gathered from the members' own records, and the series may have further members that aren't given here. A pair of members is compared in the methods that have both. The methods disagree on it if two put it in opposite orders, each by more than any stated margin, and it's otherwise too close to tell if one is within that margin. Signs are counted likewise. A percentage is null where the mean size is within the margin. Agreement between methods doesn't show that they're right.", "quantities": [{"quantity": "adsorption energy, in eV", "methods_and_checks": ["Plane-wave PAW DFT, with one adsorbate in a periodic slab's cell. A learned potential proposed the poses, r²SCAN+rVV10 relaxed the best, and the other functionals took its lowest structure, which they relaxed again on metals and left as it was elsewhere, so another form may be lower in them. Each value is for the lowest structure found in which the adsorbate stays whole, counted from the clean slab and the free adsorbate, and is negative for binding. A member that reacted in every start, or in effect in its lowest structure, is missing. Reactions weren't searched for and no barrier was calculated, so a member with no remark on a lower product may be only metastable too. Members can also differ in their cell, as each one's coverage shows, and unlike surfaces in their slab's thickness and in how fully they're ended."], "members": [{"member": "bare β-Si₃N₄(0001)", "note": "0.7 per nm²; Ta bonded to the surface's N at 1.96 Å, with 1 Ta–Cl bond much stretched; counted from a metastable form of the clean slab; its class is unchecked against measurements; its own record has a doubt", "r²SCAN+rVV10": -4.55, "rev-vdW-DF2": -4.09, "RPBE-D3": -3.94, "HSE06-D3": -5.0, "ωB97M-V": -4.68}, {"member": "β-Si₃N₄(0001) with 6.0 F and 6.0 NH per nm²", "note": "0.7 per nm²; Ta bonded to the surface's F at 2.39 Å, hydrogen-bonded; its class is unchecked against measurements", "r²SCAN+rVV10": -0.76, "rev-vdW-DF2": -0.56, "RPBE-D3": -0.54, "HSE06-D3": -0.85, "ωB97M-V": -0.83}, {"member": "β-Si₃N₄(0001) with 6.0 NH₂ and 6.0 NH per nm²", "note": "0.7 per nm²; Ta bonded to the surface's N at 2.01 Å, hydrogen-bonded, with 1 N–H bond of the slab opened; its class is unchecked against measurements", "r²SCAN+rVV10": -1.68, "rev-vdW-DF2": -1.46, "RPBE-D3": -1.53, "HSE06-D3": -1.94, "ωB97M-V": -1.7}, {"member": "β-Si₃N₄(0001) with 6.0 OH and 6.0 NH per nm²", "note": "0.7 per nm²; Ta bonded to the surface's O at 2.00 Å, hydrogen-bonded, with 1 O–H bond of the slab opened; counted from a metastable form of the clean slab; its class is unchecked against measurements", "r²SCAN+rVV10": -1.48, "rev-vdW-DF2": -1.21, "RPBE-D3": -1.13, "HSE06-D3": -1.6, "ωB97M-V": -1.6}], "agreement": {"margin": 0.05, "all methods": {"on_each_member's_sign": {"agree": 4, "disagree": 0}, "on_each_pair's_order": {"agree": 6, "disagree": 0}}, "rev-vdW-DF2 against r²SCAN+rVV10": {"on_each_member's_sign": {"agree": 4, "disagree": 0}, "on_each_pair's_order": {"agree": 6, "disagree": 0}, "mean_difference": 0.287, "mean_absolute_difference_as_percent_of_the_mean_size": 13.6, "mean_absolute_difference_in_changes_between_members_as_percent_of_their_mean_size": 7.2}, "RPBE-D3 against r²SCAN+rVV10": {"on_each_member's_sign": {"agree": 4, "disagree": 0}, "on_each_pair's_order": {"agree": 6, "disagree": 0}, "mean_difference": 0.332, "mean_absolute_difference_as_percent_of_the_mean_size": 15.7, "mean_absolute_difference_in_changes_between_members_as_percent_of_their_mean_size": 13.1}, "HSE06-D3 against r²SCAN+rVV10": {"on_each_member's_sign": {"agree": 4, "disagree": 0}, "on_each_pair's_order": {"agree": 6, "disagree": 0}, "mean_difference": -0.23, "mean_absolute_difference_as_percent_of_the_mean_size": 10.9, "mean_absolute_difference_in_changes_between_members_as_percent_of_their_mean_size": 10.5}, "ωB97M-V against r²SCAN+rVV10": {"on_each_member's_sign": {"agree": 4, "disagree": 0}, "on_each_pair's_order": {"agree": 6, "disagree": 0}, "mean_difference": -0.085, "mean_absolute_difference_as_percent_of_the_mean_size": 4.0, "mean_absolute_difference_in_changes_between_members_as_percent_of_their_mean_size": 3.3}}}]}